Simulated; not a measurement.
{"formula": "Nb2Se9", "space_group": "C2/c", "property": "Bader charges", "method": {"name": "r²SCAN+rVV10, with Bader's analysis of the density", "program": "our DFT code", "known_error": "In our tests on over 100 crystals, our DFT code's and VASP's mean charges of an element differed by 0.01 e in the median, and by about 0.3 e at most, in perchlorates, where our DFT code's match a calculation with all the electrons."}, "notes": ["Sites are numbered by element in the order of the structure's list, and are given only where an element's atoms differ by 0.05 e or more.", "A Bader charge is not an oxidation state: in a salt it's usually smaller, and in an alloy it also counts how the atoms share the space.", "Our own script averages the atoms' charges, and gives any maximum of the density on a bond between two like atoms of a non-metal or metalloid to those atoms."], "caution": "The crystal's structure or ground state is in some doubt; see the notes after the results.", "values": {"mean_charges_e": {"Nb": 1.5, "Se": -0.33}, "charges_of_unlike_sites_e": {"Se1": -0.38, "Se2": -0.21, "Se3": -0.41, "Se4": -0.34, "Se5": -0.35}, "mean_basin_volumes_Å3": {"Nb": 13.0, "Se": 28.5}}, "structure": {"cell": {"a": 10.929, "b": 12.786, "c": 8.191, "beta": 94.77}, "sites": [["Nb", "8f", 0.1312, 0.2316, 0.4139], ["Se", "4e", 0, 0.0813, 0.25], ["Se", "8f", 0.0591, 0.1474, 0.9588], ["Se", "8f", 0.1042, 0.3062, 0.1011], ["Se", "8f", 0.1621, 0.3488, 0.6791], ["Se", "8f", 0.2343, 0.4187, 0.4439]], "relaxed_in": "r²SCAN+rVV10", "starting_structure": "a guess, made by putting other elements into another crystal's structure, and relaxing or resizing it with learned potentials"}, "ground_state": {"method": "r²SCAN+rVV10", "program": "our DFT code", "energy_above_hull_meV_per_atom": 0, "magnetic_order": "none"}, "notes_on_the_results": {"notes": ["The remaining notes are on the crystal's structure and ground state.", "At its size, the gap in r²SCAN+rVV10 is typically 20 to 40% too narrow, by our tests, and can be under half the real one."]}, "run_times": {"this_property": ["Our DFT code, r²SCAN+rVV10 single point with Bader charges (22 atoms, 75 k-points): 37 s on 16 vCPUs (AMD EPYC)."]}}